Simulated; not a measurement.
{"formula": "Al4As2O9", "space_group": "Pbam", "property": "orbital make-up of the electronic states", "method": {"name": "r²SCAN, with Löwdin's projections of the states", "program": "our DFT code", "known_error": "In our tests on 61 crystals, our DFT code and VASP agreed within 0.05 eV on a centre and 1 point on a share nine times in ten, but another choice of orbitals often changes a share by 10 to 60% of itself, and typically moves a centre by 0.1 eV, or by 0.3 for an early metal's d and 0.7 for a metal's p."}, "notes": ["Our DFT code projects the states on free atoms' orbitals, made orthogonal by Löwdin's method, and our own script averages over energy, so counts and shares are approximate.", "A shell's centre is the mean energy of the middle 80% of its filled states, over all its element's atoms, and its marks are the means around their 10% and 90% points. Its count includes its share of the bonds, so a formally empty shell has one too.", "What a shell has below the lowest energy that is counted, as in the 2s bands of N, O and F, is left out, so its count can be short.", "Energies are from the valence-band top, and states are counted down to −12 eV, or −17 for As 4s. A shell may have gaps between its marks, so its centre is a mean and needn't be a level. Weight in a distant band can pull a mark far out, and the centre too.", "The shares of the highest filled and the lowest empty state are means over any states that are degenerate with them. Those within 0.3 eV can differ, since a flatter band nearby can outweigh that state.", "The rest of the states lies in shells that aren't named, such as most elements' outer s, or in no orbital, as between the atoms.", "The remaining notes are on the crystal's structure and ground state.", "The gap in r²SCAN is typically 20 to 30% too narrow, by our tests."], "values": {"filled_shells": {"Al 3p": {"electrons_per_atom": 0.7, "centre_eV": -4.19, "lower_mark_eV": -6.6, "upper_mark_eV": -1.8}, "As 4s": {"electrons_per_atom": 1.4, "centre_eV": -6.99, "lower_mark_eV": -10.2, "upper_mark_eV": -0.3}, "As 4p": {"electrons_per_atom": 1.7, "centre_eV": -4.02, "lower_mark_eV": -6.6, "upper_mark_eV": -0.5}, "O 2p": {"electrons_per_atom": 5.1, "centre_eV": -3.33, "lower_mark_eV": -6.6, "upper_mark_eV": -1.0}}, "shares_within_0.3_eV_of_the_valence_band_top_percent": {"O 2p": 64, "As 4s": 18, "As 4p": 16, "Al 3p": 1, "the rest": 2}, "shares_within_0.3_eV_of_the_conduction_band_bottom_percent": {"As 4p": 55, "O 2p": 14, "Al 3p": 8, "the rest": 22}, "shares_of_the_highest_filled_state_percent": {"O 2p": 63, "As 4s": 19, "As 4p": 15, "Al 3p": 1, "the rest": 2}, "shares_of_the_lowest_empty_state_percent": {"As 4p": 56, "O 2p": 12, "Al 3p": 8, "the rest": 24}}, "structure": {"cell": {"a": 7.679, "b": 7.884, "c": 5.58}, "sites": [["Al", "4e", 0, 0, 0.2423], ["Al", "4g", 0.1519, 0.3413, 0], ["As", "4h", 0.1951, 0.6901, 0.5], ["O", "2c", 0, 0.5, 0], ["O", "4g", 0.1286, 0.9046, 0], ["O", "4h", 0.1385, 0.9143, 0.5], ["O", "8i", 0.1438, 0.2037, 0.2607]], "relaxed_in": "r²SCAN", "starting_structure": "a guess, made by putting other elements into another crystal's structure, and relaxing or resizing it with learned potentials"}, "ground_state": {"method": "r²SCAN", "program": "our DFT code", "energy_above_hull_meV_per_atom": 0, "magnetic_order": "none"}, "run_times": {"this_property": ["Our DFT code, r²SCAN single point with density of states (30 atoms, 80 k-points, 560-point k-mesh for the density of states): 36 s on 16 vCPUs (AMD EPYC)."]}}